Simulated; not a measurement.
{"material": "Pnma IrGe(011) on C2/c Nb₂O₅(100)", "family": "metals on semiconductors and insulators", "design": {"substrate": "Nb2O5", "film": "IrGe", "fit": 1}, "method": "One abrupt interface between two stoichiometric slabs in vacuum, at 0 K, with the film strained to the substrate. Indices are on the axes of each space group's standard setting. Each crystal was relaxed beforehand in r²SCAN+rVV10 in VASP. The learned potential PET-MAD ranked its faces and endings, and with D3 chose the arrangement, and but for magnetic metals and some other magnets set the film's thinning and inner displacements and each slab's far face, which DFT holds as they are. r²SCAN+rVV10 in our DFT code (PAW, 480 eV, dipole correction) relaxed up to 6 Å on each side of the interface, and the same atoms of each slab alone, for up to three pairs of endings. The values are those of the pair with the highest work of separation less the cost of its two cuts, which is the potential's less what the bare slabs gain in DFT. Band edges are those of the unstrained bulk crystals in HSE06, plus any spin–orbit shift from r²SCAN in VASP, lined up by the atoms' potentials in each slab's middle, and followed to the interface along any field there.", "check_against_measurements": {"summary": "The barriers were compared with published measurements on 249 pairs, whatever face was measured and with a pair's two barriers related by its measured gap, and were 0.45 eV off for electrons and 0.53 for holes (root mean square), with the largest misses on wide gaps. Their differences between two substrates under one metal beat predicting none, though for electrons only narrowly without the gaps of over 5 eV, but those between two metals on one substrate didn't: they were 0.44 eV off against 0.38, though 70% of those measured at 0.2 eV or more had the right sign. The works were compared with those of 62 pairs, mostly from liquid drops on ceramics or glass and then raised by 28% (the median by which the solid metals' calculated surface energies exceed their liquids' measured surface tensions), and were 0.76 J/m² too high on average, most of all on nitrides, SiC and diamond, and their differences were worse than predicting none (1.04 against 0.54 J/m²). The dipole is unchecked. Where two metals' barriers were calculated to differ by 0.65 eV or more, the measured difference was typically a third of that, so a ranking of metals is the calculation's, and may not hold in real contacts. The 25 electron barriers that were calculated at 0.6 eV or less, with 1.5 eV or more for holes, were 0.5 eV too low on average. About a fifth of the library was added after this comparison: most of its magnets, ordered alloys and semimetals, every crystal of over 24 atoms, and those with Pr, Nd or a noble gas. Eleven electron barriers with those metals, seven of them Cr's, were then 0.77 eV off, or 0.43 without Cr on BN, which was 2.2 eV too low. Three more were stopped unfinished.", "properties": {"electron barrier": {"bar": "missed, with an error in a change of substrate of 0.63 eV, against a bar of 0.40 and 1.31 for predicting no change", "least_change_taken_as_resolved": "0.65 eV"}, "hole barrier": {"bar": "missed, with an error in a change of substrate of 0.80 eV, against a bar of 0.40 and 1.71 for predicting no change", "least_change_taken_as_resolved": "0.8 eV"}}, "failed": {"a barrier's change between two metals on one substrate": "an error of 0.44 eV, against a bar of 0.40 and 0.38 for predicting no change", "work of separation": "an error in a change of 1.04 J/m², against a bar of 0.45 and 0.54 for predicting no change"}}, "known_limit": "Against measurements of liquid metals on crystals with a gap, this method's works of separation did worse than predicting no change. They are those of ideal, clean faces, and can be many times the measured ones, above all on diamond, SiC and nitrides. Our DFT code often warns that a k-mesh, which is shifted off Γ, lacks the crystal's symmetry. For 107 bulk crystals with that warning, the HSE06 gaps were within 0.1 eV of VASP's. Its effect on the slabs is untested.", "warnings": ["Nothing tests how far the two crystals would react in time, or whether this interface could be grown. Other faces, endings or oxygen contents can give very different values."], "caution": "Some of these results are doubtful; see the notes after them.", "substrate": {"formula": "Nb2O5", "space_group": "C2/c", "lattice_lengths_A": [12.77, 4.868, 5.545], "face": "(100)", "cells_in_the_ending": 1, "outer_planes_before_relaxing": "O₂, Nb₂ at 0.8 Å, O₂ at 1.2 Å, O₂ at 2.5 Å", "on_the_relaxed_bare_face": "each element's outermost atom lies at a depth of 0.0 Å for O and 0.9 Å for Nb", "hse06_gap_eV": 4.11, "r2scan_rvv10_gap_without_spin_orbit_coupling_eV": 3.09, "spin_orbit_coupling_included": true, "bare_ionisation_energy_eV": 8.82, "bare_electron_affinity_eV": 4.71}, "film": {"formula": "IrGe", "space_group": "Pnma", "lattice_lengths_A": [5.56, 3.551, 6.255], "face": "(011)", "cells_in_the_ending": 1, "outer_planes_before_relaxing": "Ge₂, Ir₄ at 1.0 Å, Ge₂ at 2.0 Å", "on_the_relaxed_bare_face": "each element's outermost atom lies at a depth of 0.0 Å for Ge and 0.7 Å for Ir", "note": "The lattice lengths are the unstrained crystal's, and the bare levels the strained film's.", "bare_work_function_eV": 4.81}, "fit": "2 cells of IrGe(011) on 3 of Nb₂O₅(100), with [100] along [001], in 81.0 Å² and 190 atoms; the film is strained by +1.5% and −0.3% in the plane and −0.4% along its normal", "values": {"electron_barrier_eV": 0.27, "hole_barrier_eV": 3.84, "work_of_separation_J_per_m2": 0.77, "shortest_distance_across_A": 1.88, "interface_dipole_eV": -0.17}, "standard_errors": {"electron_barrier_eV": 0.2, "hole_barrier_eV": 0.2, "interface_dipole_eV": 0.2}, "definitions": {"electron_barrier_eV": "The substrate's conduction edge less the Fermi level.", "hole_barrier_eV": "The Fermi level less the substrate's valence edge.", "work_of_separation_J_per_m2": "The energy to part the interface into two relaxed slabs, with the film still strained.", "shortest_distance_across_A": "The shortest distance between an atom of the substrate and one of the film.", "interface_dipole_eV": "How far joining raises the film's levels against the substrate's, from where a common vacuum level puts them.", "standard_errors": "Rough allowances for tied endings, a field in a slab, charge in r²SCAN's bands or a semimetal's gap on the k-mesh. They aren't statistical, and leave out the method's own error."}, "search": ["the learned potential PET-MAD, with D3's dispersion, relaxed 32 placings, and has a work of separation of 0.88 J/m² for this one", "Nb₂O₅ ends, before relaxing and in one cell of its face, in O₂, Nb₂ at 0.8 Å, O₂ at 1.2 Å, O₂ at 2.5 Å", "IrGe ends, before relaxing and in one cell of its face, in Ge₂, Ir₄ at 1.0 Å, Ge₂ at 2.0 Å"], "other_endings": [], "bonding": "shortest distance across 1.88 Å (Ge–O, the film's atom first); contacts within 1.17 times their covalent radii and 0.7 Å of both atoms' shortest: Ge–O 4.9 per nm² at 1.88–1.98 Å, Ir–Nb 3.7 per nm² at 2.69–3.24 Å", "structure": {"cell_A": [[0.0, 5.545, 0.0], [-14.604, 0.0, 0.0], [0.0, 0.0, 43.2]], "symbols": "O O Nb Nb O O O O O O Nb Nb O O O O Nb Nb O O O O O O Nb Nb O O O O Nb Nb O O O O O O Nb Nb O O O O Nb Nb O O O O O O Nb Nb O O O O Nb Nb O O O O O O Nb Nb O O O O Nb Nb O O O O O O Nb Nb O O O O Nb Nb O O O O O O Nb Nb O O O O Nb Nb O O O O O O Nb Nb O O O O Nb Nb O O O O O O Nb Nb O O Ge Ge Ir Ir Ir Ir Ge Ge Ge Ge Ir Ir Ir Ir Ge Ge Ge Ge Ir Ir Ir Ir Ge Ge Ge Ge Ir Ir Ir Ir Ge Ge Ge Ge Ir Ir Ir Ir Ge Ge Ge Ge Ir Ir Ir Ir Ge Ge Ge Ge Ir Ir Ir Ir Ge Ge Ge Ge Ir Ir Ir Ir Ge Ge", "substrate_atoms": 126, "positions_from_the_learned_potential_A": [[-9.59, 5.12, 6.53], [-5.01, 2.35, 6.53], [-8.66, 3.54, 7.33], [-5.95, 0.77, 7.33], [-7.41, 2.12, 7.31], [-7.2, 4.9, 7.31], [-5.38, 0.87, 9.12], [-9.22, 3.64, 9.12], [-7.02, 2.78, 10.45], [-7.58, 0.01, 10.45], [-6.05, 1.32, 10.86], [-8.55, 4.09, 10.86], [-5.22, 4.97, 11.66], [-9.38, 2.2, 11.66], [-6.95, 1.14, 12.75], [-7.65, 3.91, 12.75], [-6.13, 4.81, 13.57], [-8.48, 2.03, 13.57], [-5.14, 3.34, 13.95], [-9.46, 0.57, 13.95], [-7.79, 2.5, 15.29], [-6.82, 5.27, 15.29], [-9.46, 4.43, 16.63], [-5.14, 1.66, 16.63], [-8.48, 2.97, 17.01], [-6.13, 0.19, 17.01], [-7.65, 1.09, 17.83], [-6.95, 3.86, 17.83], [-9.39, 2.78, 18.96], [-5.22, 5.54, 18.95], [-8.53, 0.91, 19.75], [-6.05, 3.69, 19.79], [-7.57, 5.0, 20.14], [-7.03, 2.22, 20.11], [-5.61, 4.01, 21.71], [-9.01, 1.35, 21.67], [-7.14, 0.18, 23.51], [-7.5, 2.93, 23.94], [-5.81, 4.39, 23.54], [-8.68, 1.36, 23.48], [-4.71, 2.65, 24.12], [-9.68, 5.37, 24.11], [-4.73, 5.12, 6.53], [-0.14, 2.35, 6.53], [-3.79, 3.54, 7.33], [-1.09, 0.77, 7.33], [-2.54, 2.12, 7.31], [-2.33, 4.9, 7.31], [-0.51, 0.87, 9.12], [-4.36, 3.64, 9.12], [-2.15, 2.78, 10.45], [-2.72, 0.01, 10.45], [-1.18, 1.32, 10.86], [-3.68, 4.09, 10.86], [-0.35, 4.97, 11.66], [-4.52, 2.2, 11.66], [-2.08, 1.14, 12.75], [-2.79, 3.91, 12.75], [-1.26, 4.81, 13.57], [-3.61, 2.03, 13.57], [-0.28, 3.34, 13.95], [-4.59, 0.57, 13.95], [-2.92, 2.5, 15.29], [-1.95, 5.27, 15.29], [-4.59, 4.43, 16.63], [-0.28, 1.66, 16.63], [-3.61, 2.97, 17.01], [-1.26, 0.19, 17.01], [-2.79, 1.09, 17.83], [-2.08, 3.86, 17.83], [-4.52, 2.82, 18.95], [-0.35, 0.03, 18.92], [-3.67, 0.88, 19.62], [-1.21, 3.66, 19.66], [-2.73, 4.98, 20.15], [-2.14, 2.2, 20.16], [-0.36, 4.21, 21.35], [-4.48, 1.41, 21.32], [-2.11, 0.5, 22.89], [-2.59, 3.29, 22.82], [-1.06, 4.44, 23.02], [-3.58, 1.65, 22.89], [-0.28, 2.86, 23.98], [-4.45, 0.01, 23.8], [-14.46, 5.12, 6.53], [-9.88, 2.35, 6.53], [-13.53, 3.54, 7.33], [-10.82, 0.77, 7.33], [-12.27, 2.12, 7.31], [-12.07, 4.9, 7.31], [-10.25, 0.87, 9.12], [-14.09, 3.64, 9.12], [-11.89, 2.78, 10.45], [-12.45, 0.01, 10.45], [-10.92, 1.32, 10.86], [-13.42, 4.09, 10.86], [-10.09, 4.97, 11.66], [-14.25, 2.2, 11.66], [-11.82, 1.14, 12.75], [-12.52, 3.91, 12.75], [-11.0, 4.81, 13.57], [-13.35, 2.03, 13.57], [-10.01, 3.34, 13.95], [-14.33, 0.57, 13.95], [-12.66, 2.5, 15.29], [-11.68, 5.27, 15.29], [-14.33, 4.43, 16.63], [-10.01, 1.66, 16.63], [-13.35, 2.97, 17.01], [-11.0, 0.19, 17.01], [-12.52, 1.09, 17.83], [-11.82, 3.86, 17.83], [-14.26, 2.79, 18.92], [-10.08, 0.05, 18.97], [-13.41, 0.89, 19.67], [-10.94, 3.67, 19.66], [-12.45, 5.0, 20.15], [-11.89, 2.22, 20.15], [-10.2, 4.13, 21.44], [-14.15, 1.42, 21.43], [-11.96, 0.44, 22.97], [-12.53, 3.24, 23.06], [-10.97, 4.31, 23.09], [-13.48, 1.53, 23.14], [-10.26, 2.6, 23.98], [-14.41, 0.05, 23.96], [-1.86, 0.43, 36.67], [-12.81, 5.21, 36.67], [-14.36, 1.45, 35.95], [-10.71, 4.18, 35.95], [-11.24, 1.39, 35.79], [-0.29, 4.24, 35.8], [-1.84, 2.51, 34.94], [-12.8, 3.12, 34.93], [-0.08, 0.31, 33.82], [-11.03, 5.32, 33.82], [-12.64, 1.42, 32.94], [-1.69, 4.2, 32.95], [-9.4, 1.44, 32.7], [-13.05, 4.19, 32.69], [-0.05, 2.5, 31.83], [-11.0, 3.13, 31.82], [-12.93, 0.36, 30.73], [-1.95, 5.28, 30.73], [-10.89, 1.43, 29.8], [-14.53, 4.21, 29.79], [-0.32, 1.43, 29.6], [-11.31, 4.21, 29.65], [-12.9, 2.55, 28.69], [-1.95, 3.07, 28.74], [-11.19, 0.33, 27.61], [-0.2, 5.3, 27.56], [-1.84, 1.46, 26.78], [-12.7, 4.11, 26.72], [-13.2, 1.35, 26.54], [-9.6, 4.23, 26.7], [-11.05, 2.43, 25.79], [-0.22, 3.09, 25.86], [-9.16, 0.43, 36.67], [-5.51, 5.21, 36.67], [-7.06, 1.45, 35.95], [-3.41, 4.18, 35.95], [-3.94, 1.39, 35.79], [-7.59, 4.24, 35.8], [-9.14, 2.51, 34.94], [-5.49, 3.12, 34.93], [-7.38, 0.31, 33.82], [-3.73, 5.32, 33.82], [-5.34, 1.42, 32.94], [-8.99, 4.2, 32.95], [-2.1, 1.44, 32.7], [-5.75, 4.19, 32.69], [-7.35, 2.5, 31.83], [-3.7, 3.13, 31.82], [-5.62, 0.36, 30.74], [-9.31, 5.3, 30.75], [-3.57, 1.42, 29.86], [-7.23, 4.21, 29.91], [-7.66, 1.42, 29.67], [-3.98, 4.21, 29.62], [-5.62, 2.57, 28.83], [-9.25, 3.12, 28.81], [-3.9, 0.34, 27.64], [-7.57, 5.26, 27.7], [-9.06, 1.47, 26.87], [-5.52, 4.21, 26.81], [-6.0, 1.4, 26.78], [-2.3, 4.24, 26.63], [-3.97, 2.54, 25.94], [-7.53, 3.14, 25.86]], "relaxed_positions_A": [[-9.59, 5.12, 6.53], [-5.01, 2.35, 6.53], [-8.66, 3.54, 7.33], [-5.95, 0.77, 7.33], [-7.41, 2.12, 7.31], [-7.2, 4.9, 7.31], [-5.38, 0.87, 9.12], [-9.22, 3.64, 9.12], [-7.02, 2.78, 10.45], [-7.58, 0.01, 10.45], [-6.05, 1.32, 10.86], [-8.55, 4.09, 10.86], [-5.22, 4.97, 11.66], [-9.38, 2.2, 11.66], [-6.95, 1.14, 12.75], [-7.65, 3.91, 12.75], [-6.13, 4.81, 13.57], [-8.48, 2.03, 13.57], [-5.14, 3.34, 13.95], [-9.46, 0.57, 13.95], [-7.79, 2.5, 15.29], [-6.82, 5.27, 15.29], [-9.46, 4.43, 16.63], [-5.14, 1.66, 16.63], [-8.48, 2.97, 17.01], [-6.13, 0.19, 17.01], [-7.65, 1.09, 17.83], [-6.95, 3.86, 17.83], [-9.39, 2.78, 18.95], [-5.23, 5.52, 18.95], [-8.52, 0.94, 19.81], [-6.0, 3.71, 19.95], [-7.55, 5.0, 20.16], [-7.04, 2.23, 20.13], [-5.53, 3.99, 21.71], [-9.05, 1.34, 21.66], [-7.1, 0.23, 23.52], [-7.53, 2.96, 23.88], [-5.72, 4.51, 23.83], [-8.63, 1.37, 23.51], [-4.65, 2.65, 24.05], [-9.67, 5.34, 24.06], [-4.73, 5.12, 6.53], [-0.14, 2.35, 6.53], [-3.79, 3.54, 7.33], [-1.09, 0.77, 7.33], [-2.54, 2.12, 7.31], [-2.33, 4.9, 7.31], [-0.51, 0.87, 9.12], [-4.36, 3.64, 9.12], [-2.15, 2.78, 10.45], [-2.72, 0.01, 10.45], [-1.18, 1.32, 10.86], [-3.68, 4.09, 10.86], [-0.35, 4.97, 11.66], [-4.52, 2.2, 11.66], [-2.08, 1.14, 12.75], [-2.79, 3.91, 12.75], [-1.26, 4.81, 13.57], [-3.61, 2.03, 13.57], [-0.28, 3.34, 13.95], [-4.59, 0.57, 13.95], [-2.92, 2.5, 15.29], [-1.95, 5.27, 15.29], [-4.59, 4.43, 16.63], [-0.28, 1.66, 16.63], [-3.61, 2.97, 17.01], [-1.26, 0.19, 17.01], [-2.79, 1.09, 17.83], [-2.08, 3.86, 17.83], [-4.49, 2.81, 18.94], [-0.35, 0.05, 18.9], [-3.7, 0.9, 19.61], [-1.2, 3.68, 19.69], [-2.71, 5.01, 20.12], [-2.14, 2.23, 20.18], [-0.35, 4.25, 21.34], [-4.5, 1.42, 21.28], [-2.04, 0.61, 22.82], [-2.59, 3.42, 22.72], [-1.04, 4.53, 23.04], [-3.5, 1.77, 22.8], [-0.32, 2.92, 23.94], [-4.36, 0.11, 23.71], [-14.46, 5.12, 6.53], [-9.88, 2.35, 6.53], [-13.53, 3.54, 7.33], [-10.82, 0.77, 7.33], [-12.27, 2.12, 7.31], [-12.07, 4.9, 7.31], [-10.25, 0.87, 9.12], [-14.09, 3.64, 9.12], [-11.89, 2.78, 10.45], [-12.45, 0.01, 10.45], [-10.92, 1.32, 10.86], [-13.42, 4.09, 10.86], [-10.09, 4.97, 11.66], [-14.25, 2.2, 11.66], [-11.82, 1.14, 12.75], [-12.52, 3.91, 12.75], [-11.0, 4.81, 13.57], [-13.35, 2.03, 13.57], [-10.01, 3.34, 13.95], [-14.33, 0.57, 13.95], [-12.66, 2.5, 15.29], [-11.68, 5.27, 15.29], [-14.33, 4.43, 16.63], [-10.01, 1.66, 16.63], [-13.35, 2.97, 17.01], [-11.0, 0.19, 17.01], [-12.52, 1.09, 17.83], [-11.82, 3.86, 17.83], [-14.26, 2.81, 18.9], [-10.07, 0.05, 18.95], [-13.42, 0.92, 19.71], [-10.91, 3.7, 19.66], [-12.44, 5.03, 20.14], [-11.9, 2.25, 20.12], [-10.17, 4.16, 21.41], [-14.13, 1.45, 21.44], [-11.96, 0.47, 22.95], [-12.57, 3.32, 23.03], [-10.94, 4.33, 23.08], [-13.43, 1.59, 23.17], [-10.3, 2.61, 23.89], [-14.39, 0.12, 23.96], [-2.05, 0.41, 36.57], [-13.0, 5.2, 36.57], [-14.55, 1.44, 35.84], [-10.91, 4.16, 35.84], [-11.43, 1.38, 35.69], [-0.48, 4.23, 35.7], [-2.03, 2.5, 34.83], [-12.99, 3.11, 34.83], [-0.27, 0.3, 33.72], [-11.22, 5.31, 33.72], [-12.83, 1.41, 32.84], [-1.88, 4.19, 32.84], [-9.6, 1.43, 32.6], [-13.25, 4.18, 32.59], [-0.24, 2.49, 31.73], [-11.2, 3.12, 31.72], [-13.04, 0.34, 30.64], [-2.07, 5.28, 30.64], [-11.0, 1.43, 29.71], [-14.64, 4.19, 29.71], [-0.41, 1.41, 29.49], [-11.43, 4.21, 29.54], [-13.0, 2.55, 28.56], [-2.06, 3.04, 28.63], [-11.2, 0.33, 27.51], [-0.21, 5.29, 27.47], [-1.86, 1.43, 26.66], [-12.72, 4.14, 26.6], [-13.21, 1.34, 26.39], [-9.63, 4.23, 26.59], [-11.08, 2.42, 25.7], [-0.25, 3.09, 25.82], [-9.36, 0.41, 36.57], [-5.7, 5.2, 36.57], [-7.25, 1.44, 35.84], [-3.6, 4.16, 35.84], [-4.13, 1.38, 35.69], [-7.78, 4.23, 35.7], [-9.33, 2.5, 34.83], [-5.69, 3.11, 34.83], [-7.57, 0.3, 33.72], [-3.92, 5.31, 33.72], [-5.53, 1.41, 32.84], [-9.18, 4.19, 32.84], [-2.29, 1.43, 32.6], [-5.94, 4.18, 32.59], [-7.54, 2.49, 31.73], [-3.89, 3.12, 31.72], [-5.74, 0.33, 30.64], [-9.4, 5.29, 30.65], [-3.68, 1.43, 29.78], [-7.33, 4.19, 29.77], [-7.77, 1.42, 29.55], [-4.08, 4.21, 29.48], [-5.72, 2.54, 28.74], [-9.37, 3.11, 28.68], [-3.93, 0.34, 27.53], [-7.58, 5.27, 27.57], [-9.09, 1.45, 26.72], [-5.57, 4.27, 26.51], [-6.02, 1.44, 26.65], [-2.34, 4.25, 26.53], [-3.97, 2.51, 25.86], [-7.6, 3.14, 25.78]], "largest_force_eV_per_A": 0.056}, "notes_on_the_results": {"warnings": ["Alone, the slab of Nb₂O₅ has states deep in its gap, as a face that isn't fully reconstructed does. Its bare levels, the dipole and the work may therefore be far from a real surface's, and so may the line-up where the crystals hardly bond.", "The Fermi level has reached r²SCAN's own conduction band, whose carriers hold it back, so the barriers are less sure. The edges are read just behind the relaxed atoms.", "The crystals have begun to react or mix, and the values include that. These atoms have lost at least half of their shortest bonds to their own crystal, and are bonded to the other: 1 O of Nb₂O₅ (from Nb to Ge)."]}, "run_times": ["structure search with the learned potential PET-MAD and D3 (190 atoms): 793 s on 16 vCPUs (AMD EPYC).", "r²SCAN+rVV10 potentials and edges of a bulk crystal in our DFT code (14 atoms): 8 s on 16 vCPUs (Intel Xeon).", "HSE06 band edges of a bulk crystal in our DFT code (14 atoms): 19 s on 16 vCPUs (Intel Xeon).", "r²SCAN+rVV10 relaxation of a slab in our DFT code, 3 runs (64 to 190 atoms): 118 to 3,104 s each on 16 vCPUs (Intel Xeon).", "r²SCAN+rVV10 single point of a slab in our DFT code, 3 runs (64 to 190 atoms): 89 to 383 s each on 16 vCPUs (Intel Xeon)."]}